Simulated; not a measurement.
{"reaction": "Rh(acac)(cod) + CH3OH → Rh(CH3O)(cod) + Hacac", "what": "Protolysis in the gas: the CH3O of CH3OH takes the place of acac on Rh, and that leaves with its H.", "abbreviations": {"Hacac": "acetylacetone (enol), C5H8O2", "acac": "acetylacetonate, C5H7O2", "cod": "1,5-cyclooctadiene, C8H12"}, "about": "One reaction of two uncharged molecules in the gas. The first is a precursor for atomic layer or chemical vapour deposition, a fragment of one or the product of its earlier exchanges, and the other a co-reactant, etchant, by-product or radical that it may meet. Such reactions run where doses overlap, and are only analogues of those on a surface. The reaction was listed by rule, so the same pair may react faster in another way, and its molecules may never have been made. Each is taken as a monomer, though some, such as BH3 and many of Al's, dimerise. Formulas show which atoms are joined, and no multiple bonds.", "method": {"program": "PySCF 2.15.1, in Gaussian basis sets with density fitting. Elements beyond Kr have scalar-relativistic core potentials, and lighter ones no relativity.", "search": "The learned potential OrbMol-v2 searched each molecule's shapes, conformers and spins. It sought the path from random guesses with the bonds half made, and by drawing the free molecules together, and followed each saddle down on both sides. Isomers of one complex are taken to interconvert freely.", "structures": "The lowest few forms of each molecule and the lowest path's saddles were relaxed in ωB97X-D3(BJ), in def2-TZVP with def2-SVP on C and H. So were that path's intermediates, and the reactants' complex and the deepest one where the potential binds them by over 34 kJ/mol, in one whole spin. That functional also gave the harmonic vibrations (by finite differences), the dipoles, the Mayer bond orders and the Hirshfeld charges, whose free atoms are spherical, spin-restricted Hartree–Fock ones.", "energies": "Single points on those structures in def2-TZVPD, with no counterpoise correction. ωB97M-V is the main method, and each molecule has the spin that is lowest in it. Open shells are unrestricted, and so is a singlet saddle, pair's complex or molecule with a partly filled d shell, where ωB97X-D3(BJ) finds that lower. Those states were tested for stability only in that functional, from which the others start. The d⁰ molecules of Cr, Ru and Os were tested too, unless a doubt says otherwise, but are taken as open shells only where all four functionals prefer that by 8 kJ/mol or more, since exact exchange favours it. Other singlet molecules are restricted and untested. r²SCAN has no exact exchange, and usually puts barriers too low. Spin–orbit coupling is left out, but for the levels of free O, OH and halogen atoms, which are from separate first-order PBE0 runs in our DFT code.", "thermal_terms": "Ideal gases at 1 bar, of rigid rotors with unscaled harmonic vibrations, each in one conformer. The entropy of modes under about 100 cm⁻¹ is damped by Grimme's formula. All the methods share these terms.", "rates": "Transition-state theory from the free reactants over each saddle, with Eckart's tunnelling. That is in series with their meeting, as hard spheres 5 Å across, and with the products' parting, by detailed balance with such a meeting (or for a single product, with its falling apart at kT/h). They're forward rates, in the limit of high pressure, with any complex in a steady state. An error of 10 kJ/mol changes one eightfold at 300 °C. The shared entropies' error can be tenfold too, and isn't in the spread."}, "known_errors": ["Against measurements on small molecules, ωB97M-V missed three of our five marks. Its reaction enthalpies are off by 7 kJ/mol on average (8%) in 27 cases with no transition metal, which passed, and by 20 (24%) in 14 with one, which missed. Its 16 rates of abstraction are off threefold on average, which passed. Its 12 other rates are off twentyfold, and their changes between like cases by 106%, which missed. The worst are its only two of transition metals: Ti(NMe2)4 with NH3 is ten million times too slow, for no known reason, and Fe(CO)4 with H2, which changes spin, 20,000 times too fast. Its 20 activation energies are off by 7 kJ/mol (42%), which missed. In that order CCSD(T), which lacks that Ti case, is off by 6%, 16%, elevenfold, eightfold and 21%. Four more cases have no calculated rate. Nearly all the rates are of silanes and germanes, and none is of Mo, W, Ru, Rh or Ir, nor of an exchange between centres, a silylation, an addition to an oxo or a transfer of O.", "In 47 random cases with a rate, most of them small, a separate search from other random starts gave one over ten times higher in 1 (2%), by 300,000 times, and over ten times lower in 2.", "DFT refines only the potential's lowest saddle for a stage, unless that fails. "], "molecules": {"Rh(acac)(cod)": {"spin": "singlet", "reacting_bonds": ["Rh–O 2.05 Å, order 0.35; summed over that group's 2 donor atoms, 0.70"], "charges_e": ["Rh +0.34"], "dipole_D": 0.47, "symmetry_number": 2}, "CH3OH": {"spin": "singlet", "reacting_bonds": ["H–O 0.96 Å, order 0.98"], "dipole_D": 1.78, "symmetry_number": 1}, "Rh(CH3O)(cod)": {"spin": "singlet", "reacting_bonds": ["Rh–O 1.97 Å, order 0.61"], "charges_e": ["Rh +0.34"], "dipole_D": 2.54, "symmetry_number": 1}, "Hacac": {"spin": "singlet", "reacting_bonds": ["H–O 1.01 Å, order 0.86"], "dipole_D": 3.23, "symmetry_number": 1}}, "reaction_enthalpy_at_298_K_kJ_mol": {"ωB97M-V": 134.0, "PW6B95-D3(BJ)": 127.9, "PBE0-D3(BJ)": 123.0, "r²SCAN-D4": 123.4, "range": "11.0 kJ/mol, 9% of their mean size", "signs": "agree"}, "of_which_zero_point_kJ_mol": -4.3, "reaction_entropy_at_298_K_J_mol_K": 24.8, "ωB97M-V_reaction_free_energy_at_1_bar_kJ_mol": {"100 °C": 124.3, "200 °C": 121.4, "300 °C": 118.3, "400 °C": 115.3}, "paths": [{"whole_spin": "singlet", "tries": 72, "path": "The lowest found. A lower one may exist.", "stages": [{"no_barrier": "On the potential the free products can fall together into the reactants' complex with no barrier. ωB97X-D3(BJ) single points at 20 places on that approach, from +9 to -121 kJ/mol over those molecules in their lowest spins, show none over 4 kJ/mol, though one between two of them wouldn't show, and that functional and basis tend to bind more than ωB97M-V does."}], "lowest_complexes_found": [{"what": "the reactants' complex", "enthalpy_over_the_free_reactants_at_298_K_kJ_mol": {"ωB97M-V": -28.7, "PW6B95-D3(BJ)": -26.0, "PBE0-D3(BJ)": -27.2, "r²SCAN-D4": -27.9, "range": "2.7 kJ/mol, 10% of their mean size", "signs": "agree"}, "entropy_at_298_K_J_mol_K": -146.6, "parting": ["Rh–O 2.05 Å, order 0.35; summed over that group's 2 donor atoms, 0.66", "H–O 0.97 Å, order 0.94"], "forming": ["Rh–O 3.85 Å, order 0.00", "H–O 1.95 Å, order 0.04"], "charge_on_the_first_reactants_atoms_e": 0.07}]}], "rates": {"no_saddle": "The methods enter only by the reaction's free energy, so their agreement says nothing of the rate's error.", "°C": [100, 200, 300, 400], "log10_rate_constant_cm3_per_molecule_and_s": {"ωB97M-V": [-27.0, -22.9, -20.3, -18.4], "PW6B95-D3(BJ)": [-26.1, -22.3, -19.7, -17.9], "PBE0-D3(BJ)": [-25.5, -21.7, -19.3, -17.6], "r²SCAN-D4": [-25.5, -21.8, -19.3, -17.6], "range": [1.5, 1.2, 1.0, 0.8]}, "ωB97M-V_log10_chance_per_collision": [-17.6, -13.6, -11.0, -9.1], "ωB97M-V_limited_at_300_°C_by": "the products' parting, so this is only a ceiling, and the need to line up can make the real rate far lower"}, "run_times": ["search over shapes, conformers and spins, with the learned potential OrbMol-v2, 2 runs (26 to 35 atoms): 139 to 163 s each on 16 vCPUs (AMD EPYC).", "ωB97X-D3(BJ) relaxations and vibrations, and single points in four functionals, in PySCF (35 atoms): 6,096 s on 16 vCPUs (AMD EPYC).", "search over shapes, conformers and spins, with the learned potential OrbMol-v2, 2 runs (6 to 15 atoms): 12 to 67 s each on 4 vCPUs (AMD EPYC).", "ωB97X-D3(BJ) relaxations and vibrations, and single points in four functionals, in PySCF (6 atoms): 31 s on 4 vCPUs (AMD EPYC).", "ωB97X-D3(BJ) relaxations and vibrations, and single points in four functionals, in PySCF, 2 runs (15 to 26 atoms): 399 to 6,505 s each on 8 vCPUs (AMD EPYC).", "search for a reaction's path, with the learned potential OrbMol-v2 (41 atoms): 2,243 s on 16 vCPUs (AMD EPYC).", "ωB97X-D3(BJ) single points along a path, in PySCF (41 atoms): 2,189 s on 32 vCPUs (AMD EPYC).", "ωB97X-D3(BJ) relaxation of a complex, its vibrations, and single points in four functionals, in PySCF (41 atoms): 7,454 s on 32 vCPUs (AMD EPYC)."]}